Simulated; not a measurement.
{"series": "added Cl (2/3 for each (1×1) cell), on bare (10-10) faces of the class: nitride", "what_changes": "the material, and with it the slab's cell and thickness", "about": "These values are gathered from the members' own records, and the series may have further members that aren't given here. A pair of members is compared in the methods that have both. The methods disagree on it if two put it in opposite orders, each by more than any stated margin, and it's otherwise too close to tell if one is within that margin. Signs are counted likewise. A percentage is null where the mean size is within the margin. Agreement between methods doesn't show that they're right.", "quantities": [{"quantity": "the mean energy of 1/2 Cl₂(g) → Cl(surface), in eV", "methods_and_checks": ["r²SCAN+rVV10, on the lowest structures that a search on learned potentials and DFT's relaxations found. A mean or a change counts from the starting surface. RPBE, rev-vdW-DF2 and HSE06 are single points on the r²SCAN+rVV10 structures and lattice, and of those only rev-vdW-DF2 has dispersion. The cell keeps the untreated lattice, so a modified layer can be strained. Energies have no zero-point, thermal or spin–orbit terms, and none is a barrier. These values haven't been checked against measurements."], "members": [{"member": "bare AlN(10-10), at 4.3 per nm²", "note": "Back bonds broken in the cell: 4. Added atoms that lie beneath a neighbour: 0. Atoms other than H, N, O, S and halogens that lie over 1.2 Å from the starting places that they best match: 1 Al (up to 1.2 Å). New bonds among the surface's own atoms: 3 Al–N and 1 N–N.", "r²SCAN+rVV10": -2.12, "RPBE": -1.62, "rev-vdW-DF2": -1.87, "HSE06": -1.86}, {"member": "bare GaN(10-10), at 4.1 per nm²", "note": "The added atoms lie on the surface, and break none of its back bonds.", "r²SCAN+rVV10": -1.61, "RPBE": -1.1, "rev-vdW-DF2": -1.45, "HSE06": -1.36}], "agreement": {"margin": 0.03, "all methods": {"on_each_member's_sign": {"agree": 2, "disagree": 0}, "on_each_pair's_order": {"agree": 1, "disagree": 0}}, "RPBE against r²SCAN+rVV10": {"on_each_member's_sign": {"agree": 2, "disagree": 0}, "on_each_pair's_order": {"agree": 1, "disagree": 0}, "mean_difference": 0.505, "mean_absolute_difference_as_percent_of_the_mean_size": 27.1, "mean_absolute_difference_in_changes_between_members_as_percent_of_their_mean_size": 2.0}, "rev-vdW-DF2 against r²SCAN+rVV10": {"on_each_member's_sign": {"agree": 2, "disagree": 0}, "on_each_pair's_order": {"agree": 1, "disagree": 0}, "mean_difference": 0.205, "mean_absolute_difference_as_percent_of_the_mean_size": 11.0, "mean_absolute_difference_in_changes_between_members_as_percent_of_their_mean_size": 17.6}, "HSE06 against r²SCAN+rVV10": {"on_each_member's_sign": {"agree": 2, "disagree": 0}, "on_each_pair's_order": {"agree": 1, "disagree": 0}, "mean_difference": 0.255, "mean_absolute_difference_as_percent_of_the_mean_size": 13.7, "mean_absolute_difference_in_changes_between_members_as_percent_of_their_mean_size": 2.0}}}, {"quantity": "the rise of the vacuum level over the slab's inside, in eV", "methods_and_checks": [{"for": ["bare AlN(10-10), at 4.3 per nm²"], "about": "r²SCAN+rVV10, on the lowest structures that a search on learned potentials and DFT's relaxations found. A mean or a change counts from the starting surface. RPBE, rev-vdW-DF2 and HSE06 are single points on the r²SCAN+rVV10 structures and lattice, and of those only rev-vdW-DF2 has dispersion. The cell keeps the untreated lattice, so a modified layer can be strained. Energies have no zero-point, thermal or spin–orbit terms, and none is a barrier. These values haven't been checked against measurements. A rebuilt layer's shift of levels depends on the structure that its search ended in, which all the methods share. In 76 such layers a second search moved it by a mean 22% (0.24 eV) in r²SCAN+rVV10, and by up to 2 eV, with a change of sign. It moved 78 plain overlayers' shifts by a mean 4%, and seven of those by 0.05 to 0.5 eV."}, {"for": ["bare GaN(10-10), at 4.1 per nm²"], "about": "r²SCAN+rVV10, on the lowest structures that a search on learned potentials and DFT's relaxations found. A mean or a change counts from the starting surface. RPBE, rev-vdW-DF2 and HSE06 are single points on the r²SCAN+rVV10 structures and lattice, and of those only rev-vdW-DF2 has dispersion. The cell keeps the untreated lattice, so a modified layer can be strained. Energies have no zero-point, thermal or spin–orbit terms, and none is a barrier. These values haven't been checked against measurements."}], "members": [{"member": "bare AlN(10-10), at 4.3 per nm²", "r²SCAN+rVV10": 1.64, "RPBE": 1.64, "rev-vdW-DF2": 1.54, "HSE06": 1.75}, {"member": "bare GaN(10-10), at 4.1 per nm²", "r²SCAN+rVV10": 0.92, "RPBE": 0.94, "rev-vdW-DF2": 0.83, "HSE06": 1.02}], "agreement": {"margin": 0.03, "all methods": {"on_each_member's_sign": {"agree": 2, "disagree": 0}, "on_each_pair's_order": {"agree": 1, "disagree": 0}}, "RPBE against r²SCAN+rVV10": {"on_each_member's_sign": {"agree": 2, "disagree": 0}, "on_each_pair's_order": {"agree": 1, "disagree": 0}, "mean_difference": 0.01, "mean_absolute_difference_as_percent_of_the_mean_size": 0.8, "mean_absolute_difference_in_changes_between_members_as_percent_of_their_mean_size": 2.8}, "rev-vdW-DF2 against r²SCAN+rVV10": {"on_each_member's_sign": {"agree": 2, "disagree": 0}, "on_each_pair's_order": {"agree": 1, "disagree": 0}, "mean_difference": -0.095, "mean_absolute_difference_as_percent_of_the_mean_size": 7.4, "mean_absolute_difference_in_changes_between_members_as_percent_of_their_mean_size": 1.4}, "HSE06 against r²SCAN+rVV10": {"on_each_member's_sign": {"agree": 2, "disagree": 0}, "on_each_pair's_order": {"agree": 1, "disagree": 0}, "mean_difference": 0.105, "mean_absolute_difference_as_percent_of_the_mean_size": 8.2, "mean_absolute_difference_in_changes_between_members_as_percent_of_their_mean_size": 1.4}}}]}